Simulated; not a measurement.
{"formula": "Sc2IrPt3Sn4", "space_group": "P-4m2", "property": "Bader charges", "method": {"name": "r²SCAN, with Bader's analysis of the density", "program": "our DFT code", "known_error": "In our tests on over 100 crystals, our DFT code's and VASP's mean charges of an element differed by 0.01 e in the median, and by about 0.3 e at most, in perchlorates, where our DFT code's match a calculation with all the electrons."}, "notes": ["Sites are numbered by element in the order of the structure's list, and are given only where an element's atoms differ by 0.05 e or more.", "A Bader charge is not an oxidation state: in a salt it's usually smaller, and in an alloy it also counts how the atoms share the space.", "Our own script averages the atoms' charges, and gives any maximum of the density on a bond between two like atoms of a non-metal or metalloid to those atoms.", "Electrons between the atoms, as in an electride, count as an atom's unless the density has a maximum there.", "The values leave out spin–orbit coupling."], "caution": "The crystal's structure or ground state is in some doubt; see the notes after the results.", "structure": {"cell": {"a": 4.224, "c": 11.552}, "sites": [["Sc", "2g", 0, 0.5, 0.2136], ["Pt", "1a", 0, 0, 0], ["Pt", "2g", 0, 0.5, 0.6422], ["Ir", "1b", 0.5, 0.5, 0], ["Sn", "1c", 0.5, 0.5, 0.5], ["Sn", "1d", 0, 0, 0.5], ["Sn", "2g", 0, 0.5, 0.8613]], "relaxed_in": "r²SCAN", "starting_structure": "a guess, made by putting other elements into a known structure and scaling its cell"}, "values": {"mean_charges_e": {"Sc": 1.63, "Ir": -1.08, "Pt": -1.39, "Sn": 0.5}, "charges_of_unlike_sites_e": {"Pt1": -1.09, "Pt2": -1.54, "Sn1": 0.66, "Sn2": 0.66, "Sn3": 0.33}, "mean_basin_volumes_Å3": {"Sc": 13.4, "Pt": 26.4, "Ir": 22.6, "Sn": 19.4}}, "ground_state": {"method": "r²SCAN", "program": "our DFT code", "energy_above_hull_meV_per_atom": 278, "magnetic_order": "none"}, "notes_on_the_results": {"notes": ["The remaining notes are on the crystal's structure and ground state.", "The crystal's relaxation moved far from the starting structure."]}, "run_times": {"this_property": ["Our DFT code, r²SCAN single point with Bader charges (10 atoms, 432 k-points): 49 s on 4 vCPUs (AMD EPYC)."]}}